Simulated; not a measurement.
{"formula": "YMo6Se4S4", "space_group": "P1", "property": "Bader charges", "method": {"name": "r²SCAN, with Bader's analysis of the density", "program": "our DFT code", "known_error": "In our tests on over 100 crystals, our DFT code's and VASP's mean charges of an element differed by 0.01 e in the median, and by about 0.3 e at most, in perchlorates, where our DFT code's match a calculation with all the electrons."}, "notes": ["Sites are numbered by element in the order of the structure's list, and are given only where an element's atoms differ by 0.05 e or more.", "A Bader charge is not an oxidation state: in a salt it's usually smaller, and in an alloy it also counts how the atoms share the space.", "Our own script averages the atoms' charges, and gives any maximum of the density on a bond between two like atoms of a non-metal or metalloid to those atoms.", "Electrons between the atoms, as in an electride, count as an atom's unless the density has a maximum there."], "caution": "The crystal's structure or ground state is in some doubt; see the notes after the results.", "values": {"mean_charges_e": {"Y": 2.01, "Mo": 0.9, "Se": -0.86, "S": -1.0}, "charges_of_unlike_sites_e": {"Mo1": 0.92, "Mo2": 0.9, "Mo3": 0.92, "Mo4": 0.9, "Mo5": 0.87, "Mo6": 0.91, "Se1": -0.89, "Se2": -0.79, "Se3": -0.88, "Se4": -0.88, "S1": -0.93, "S2": -1.0, "S3": -1.07, "S4": -0.99}, "mean_basin_volumes_Å3": {"Y": 16.1, "Mo": 13.7, "Se": 26.3, "S": 23.4}}, "structure": {"cell": {"a": 6.652, "b": 6.641, "c": 6.747, "alpha": 94.24, "beta": 90.98, "gamma": 88.46}, "sites": [["Y", "1a", 0, 0, 0], ["Mo", "1a", 0.2031, 0.6204, 0.3751], ["Mo", "1a", 0.3878, 0.4916, 0.6923], ["Mo", "1a", 0.4123, 0.2714, 0.3449], ["Mo", "1a", 0.5227, 0.8067, 0.5198], ["Mo", "1a", 0.5457, 0.5866, 0.1693], ["Mo", "1a", 0.7389, 0.4555, 0.4856], ["Se", "1a", 0.2105, 0.4021, 0.0403], ["Se", "1a", 0.6092, 0.1714, 0.6764], ["Se", "1a", 0.724, 0.6739, 0.8187], ["Se", "1a", 0.8433, 0.7896, 0.3175], ["S", "1a", 0.1035, 0.3168, 0.5373], ["S", "1a", 0.2087, 0.8172, 0.6944], ["S", "1a", 0.3449, 0.9029, 0.2042], ["S", "1a", 0.7255, 0.2656, 0.1667]], "relaxed_in": "r²SCAN", "starting_structure": "a guess, made by putting other elements into another crystal's structure, and relaxing or resizing it with learned potentials"}, "ground_state": {"method": "r²SCAN", "program": "our DFT code", "energy_above_hull_meV_per_atom": 0, "magnetic_order": "none"}, "notes_on_the_results": {"notes": ["The remaining notes are on the crystal's structure and ground state.", "The crystal's relaxation moved far from the starting structure.", "The ground state's Fermi level lies about 0.2 eV below a gap of about 1.1 eV, with 1 hole between them for every 15 atoms."]}, "run_times": {"this_property": ["Our DFT code, r²SCAN single point with Bader charges (15 atoms, 320 k-points): 38 s on 16 vCPUs (AMD EPYC)."]}}